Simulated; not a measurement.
{"title": "Ordered monolayers of R–OH (R = 1H,1H,2H,2H-perfluorodecyl) on bare α-Al₂O₃(0001)", "method": "Plane-wave PAW DFT in VASP 6.6.1, at 0 K with no vibrations. rev-vdW-DF2 relaxed the structures, and r²SCAN+rVV10, optB88-vdW and BEEF-vdW are single points on those. The three vdW-DFs use VASP's recommended PAW datasets at 500 eV, and r²SCAN+rVV10 harder ones at 600 eV. The single points have real-space projectors, a dipole correction and on a metal a finer mesh of k-points than the relaxations. Smearing is Gaussian, of 0.15 eV on a metal and otherwise 0.03, and energies are extrapolated to none. At each density, rigid molecules with extended chains were packed from random starts, the learned potential PET-MAD-S with D3 relaxed and varied the best of those, and DFT relaxed the lowest few. The free molecule is the lowest of up to four conformers, with its chain extended. A second search on the potential began from the lowest arrangements of the heads and their protons that it had found with ethyl tails.", "known_errors": "This kind of calculation missed our marks against measured monolayers, each of which was compared at its measured density, or else at the one with the lowest energy per molecule. For 33 layers the change of work function was off by 0.5 to 0.6 eV (69 to 87%, by the functional), mostly too negative, which is about as poor as guessing one value. Only 8 of those were measured from a clean face, and there rev-vdW-DF2 was off by 0.4 eV (56%). The tilts of 22 were off by 23° (109%), mostly too large. The thicknesses of 13 were off by 18%, and the densities of 18 by 19%, both mostly too small. The energies are unchecked. A second, harder search of 55 random layers found a packing over 0.1 eV lower for 3 of them, by up to 0.3 eV (16%). It moved their changes of work function, which depend strongly on the packing, by about 0.14 eV (12%) on average, and by up to 1.6 eV. Finer k-points moved 16 layers' energies by at most 0.02 eV (0.3% on average). The layer is a perfect crystal with at most three molecules in its cell, on a flat face. So small a cell can space the heads unevenly, which overstates a layer's crowding. A real layer has disordered chains, domains and pinholes, and may rebuild the face, as thiolates do on Cu, Ag and Au by binding adatoms. The search started from the stated form of the head, with acidic protons free to move, so another form may be lower. No barrier to forming the layer, or to its falling apart, was calculated. The energies leave out the entropy that a gas loses on binding, and any solvent, so they don't by themselves say which density forms. ", "face": {"name": "bare α-Al₂O₃(0001)", "made": "The slab was cut from the bulk crystal, with 4 Al–O₃–Al layers, of which the lowest is held. Its back is bare and relaxed. It keeps the lattice constants of r²SCAN+rVV10, and was relaxed again in each layer's own cell."}, "molecule": {"formula": "C₁₀H₅F₁₇O", "smiles": "OCCC(F)(F)C(F)(F)C(F)(F)C(F)(F)C(F)(F)C(F)(F)C(F)(F)C(F)(F)F", "R": "1H,1H,2H,2H-perfluorodecyl"}, "equation": "R–OH → RO* + H*", "notation": "* marks what is on the face, and a negative energy is downhill from the clean face and the gas. The H* is on one of the face's anions. A tilt is from the face's normal, and the thickness runs from the clean face's highest atom to each molecule's highest, both other than H, and is averaged over the cell's molecules. The change of work function is that of the vacuum level over the face, against that under the slab. It leaves out band bending.", "layers": [{"molecules_per_nm²": 3.41, "area_per_molecule_Å²": 29.3, "molecules_in_the_cell": 2, "k_points": "2×4", "energy_of_the_equation_per_molecule_eV": {"rev-vdW-DF2": -2.39, "r²SCAN+rVV10": -2.78, "optB88-vdW": -3.04, "BEEF-vdW": -2.3}, "energy_per_area_in_rev-vdW-DF2_eV_per_nm²": -8.1, "change_of_work_function_eV": {"rev-vdW-DF2": 1.02, "r²SCAN+rVV10": 1.11, "optB88-vdW": 1.03, "BEEF-vdW": 1.11}, "tilt_of_each_tail_degrees": [37, 39], "thickness_Å": 12.6, "gauche_bonds_within_the_cell's_tails": 1, "each_molecule's_bonds_to_the_face_Å": ["O–Al 1.73", "O–Al 1.74, F–Al 2.05"], "packings_relaxed_with_the_potential": 476, "DFT's_other_packings_above_it_eV_per_molecule": [0.06, 0.17]}, {"molecules_per_nm²": 2.56, "area_per_molecule_Å²": 39.1, "molecules_in_the_cell": 1, "k_points": "2×4", "energy_of_the_equation_per_molecule_eV": {"rev-vdW-DF2": -2.51, "r²SCAN+rVV10": -2.89, "optB88-vdW": -3.15, "BEEF-vdW": -2.33}, "energy_per_area_in_rev-vdW-DF2_eV_per_nm²": -6.4, "change_of_work_function_eV": {"rev-vdW-DF2": -0.22, "r²SCAN+rVV10": -0.18, "optB88-vdW": -0.22, "BEEF-vdW": -0.18}, "tilt_of_each_tail_degrees": [54], "thickness_Å": 10.1, "gauche_bonds_within_the_cell's_tails": 1, "each_molecule's_bonds_to_the_face_Å": ["O–Al 1.75, F–Al 2.00"], "packings_relaxed_with_the_potential": 236, "DFT's_other_packings_above_it_eV_per_molecule": [0.01, 0.02]}, {"molecules_per_nm²": 2.04, "area_per_molecule_Å²": 48.9, "molecules_in_the_cell": 2, "k_points": "2×2", "energy_of_the_equation_per_molecule_eV": {"rev-vdW-DF2": -2.89, "r²SCAN+rVV10": -3.16, "optB88-vdW": -3.37, "BEEF-vdW": -2.78}, "energy_per_area_in_rev-vdW-DF2_eV_per_nm²": -5.9, "change_of_work_function_eV": {"rev-vdW-DF2": 0.21, "r²SCAN+rVV10": 0.26, "optB88-vdW": 0.21, "BEEF-vdW": 0.26}, "tilt_of_each_tail_degrees": [56, 55], "thickness_Å": 9.8, "gauche_bonds_within_the_cell's_tails": 2, "each_molecule's_bonds_to_the_face_Å": ["O–Al 1.74, F–Al 1.93", "O–Al 1.75, F–Al 1.94"], "packings_relaxed_with_the_potential": 405, "DFT's_other_packings_above_it_eV_per_molecule": [0.05, 0.07, 0.3]}], "between_the_densities": {"molecules_per_nm²_with_the_lowest_energy_per_molecule": {"rev-vdW-DF2": 2.04, "r²SCAN+rVV10": 2.04, "optB88-vdW": 2.04, "BEEF-vdW": 2.04}, "one_density_is_within_0.05_eV_of_the_lowest_in_every_method": true, "energy_of_each_added_molecule_eV": {"from 2.04 to 2.56 per nm²": {"rev-vdW-DF2": -1.0, "r²SCAN+rVV10": -1.8, "optB88-vdW": -2.3, "BEEF-vdW": -0.5}, "from 2.56 to 3.41 per nm²": {"rev-vdW-DF2": -2.0, "r²SCAN+rVV10": -2.5, "optB88-vdW": -2.7, "BEEF-vdW": -2.2}}, "note": "An added molecule's energy is a small difference between two layers, which magnifies their errors several times."}, "structure_of_one_layer": {"molecules_per_nm²": 3.41, "cell_Å": [[1.797, 12.447, 0.0], [-4.491, 1.556, 0.0], [0.0, 0.0, 42.0]], "atoms_Å": ["Al -4.49 1.56 1.00 held", "O 1.12 8.37 1.14 held", "O -0.62 3.01 1.14 held", "O -3.19 2.62 1.14 held", "Al -3.59 4.15 2.00 held", "Al -1.79 2.08 2.30", "O -3.88 5.60 3.30", "O -0.22 1.62 3.30", "O -2.20 3.68 3.30", "Al -4.48 1.56 4.17", "Al -3.60 4.18 4.64", "O -0.66 3.23 5.50", "O -3.37 2.53 5.50", "O -3.19 9.85 5.51", "Al -1.80 2.04 6.38", "Al -0.01 0.04 6.78", "O -2.10 3.62 7.82", "O -0.26 8.86 7.78", "O -2.17 10.89 7.69", "Al -3.75 4.22 8.34", "Al -0.90 4.67 1.00 held", "O -1.57 0.59 1.14 held", "O -1.52 7.68 1.14 held", "O 0.40 5.74 1.14 held", "Al 0.00 7.26 2.00 held", "Al -2.70 6.74 2.30", "O -0.28 8.71 3.30", "O -1.12 6.30 3.30", "O -3.09 8.34 3.30", "Al -0.90 4.68 4.18", "Al -0.00 7.26 4.66", "O -1.51 7.91 5.54", "O 0.23 5.63 5.48", "O 0.40 12.91 5.47", "Al -2.70 6.75 6.57", "Al -0.88 4.73 6.76", "O -2.95 8.25 7.67", "O -2.98 1.18 7.67", "O -0.44 1.60 7.59", "Al 0.02 7.08 8.41", "Al -1.80 9.34 1.00 held", "O -2.47 5.26 1.14 held", "O -2.42 12.34 1.14 held", "O -0.50 10.40 1.14 held", "Al -0.90 11.93 2.00 held", "Al 0.90 9.85 2.30", "O -1.18 13.38 3.29", "O -2.01 10.95 3.31", "O 0.51 11.44 3.30", "Al -1.79 9.32 4.20", "Al -0.89 11.91 4.61", "O -2.40 12.57 5.50", "O -0.67 10.29 5.53", "O -2.30 5.14 5.54", "Al 0.94 9.89 6.44", "Al -1.85 9.33 6.80", "O 0.66 11.34 7.66", "O -3.91 5.80 7.67", "O -1.29 6.21 7.67", "Al -0.90 11.98 8.06", "O -4.51 8.84 10.13", "C -5.53 8.35 10.97", "C -4.92 7.38 12.01", "C -6.00 6.79 12.88", "F -6.84 6.00 12.12", "F -6.78 7.80 13.43", "C -5.49 5.91 14.06", "F -4.70 6.71 14.84", "F -4.74 4.90 13.53", "C -6.58 5.26 14.99", "F -7.31 6.27 15.55", "F -7.39 4.47 14.21", "C -6.02 4.37 16.15", "F -5.33 3.33 15.59", "F -5.19 5.13 16.91", "C -7.12 3.75 17.10", "F -7.83 4.77 17.66", "F -7.94 2.96 16.35", "C -6.56 2.87 18.28", "F -5.86 1.83 17.74", "F -5.73 3.64 19.04", "C -7.65 2.26 19.23", "F -8.48 1.47 18.49", "F -8.36 3.28 19.80", "C -7.12 1.38 20.41", "F -8.19 0.93 21.10", "F -6.42 0.31 19.96", "F -6.33 2.10 21.24", "H -6.02 9.19 11.49", "H -6.32 7.82 10.39", "H -4.20 7.92 12.63", "H -4.40 6.56 11.49", "O 0.43 2.56 10.04", "C -0.56 1.78 10.67", "C -0.21 0.29 10.50", "C -1.23 -0.72 10.90", "F -0.86 -1.99 10.56", "F -2.48 -0.50 10.10", "C -1.68 -0.67 12.41", "F -2.56 0.36 12.55", "F -0.55 -0.36 13.12", "C -2.29 -1.99 13.00", "F -3.39 -2.29 12.24", "F -1.38 -2.99 12.87", "C -2.69 -1.88 14.52", "F -1.59 -1.46 15.21", "F -3.66 -0.93 14.65", "C -3.21 -3.22 15.16", "F -4.34 -3.59 14.49", "F -2.27 -4.19 14.99", "C -3.55 -3.11 16.69", "F -2.48 -2.59 17.36", "F -4.60 -2.26 16.83", "C -3.91 -4.47 17.38", "F -2.88 -5.34 17.26", "F -5.00 -4.99 16.77", "C -4.24 -4.36 18.91", "F -4.59 -5.60 19.35", "F -3.17 -3.95 19.62", "F -5.26 -3.51 19.14", "H -0.61 2.04 11.73", "H -1.57 1.96 10.24", "H 0.70 0.07 11.09", "H 0.02 0.08 9.45", "H -1.69 3.13 8.56", "H -0.09 9.40 8.59"]}, "run_times": ["rev-vdW-DF2 relaxation of a molecule in VASP, with the learned potential PET-MAD-S choosing the steps, 2 runs (33 atoms): 599 to 876 s each on 32 vCPUs (AMD EPYC).", "single points of a molecule in VASP, in rev-vdW-DF2, optB88-vdW, BEEF-vdW (33 atoms): 692 s on 32 vCPUs (AMD EPYC).", "single points of a molecule in VASP, in r²SCAN+rVV10 (33 atoms): 335 s on 32 vCPUs (AMD EPYC).", "search over packings with the learned potential PET-MAD-S and D3, 13 runs (78 to 166 atoms): 610 to 1,680 s each on 32 vCPUs (AMD EPYC, Intel Xeon).", "rev-vdW-DF2 relaxation in VASP, with the learned potential PET-MAD-S choosing the steps, 14 runs (60 to 166 atoms): 598 to 2,865 s each on 32 vCPUs (AMD EPYC, Intel Xeon).", "single points in VASP, in rev-vdW-DF2, optB88-vdW, BEEF-vdW, 5 runs (60 to 166 atoms): 677 to 1,961 s each on 32 vCPUs (AMD EPYC, Intel Xeon).", "single points in VASP, in r²SCAN+rVV10, 6 runs (40 to 166 atoms): 715 to 2,288 s each on 32 vCPUs (AMD EPYC, Intel Xeon).", "single points in VASP, in rev-vdW-DF2, with spin, 3 runs (73 to 166 atoms): 544 to 1,723 s each on 32 vCPUs (AMD EPYC, Intel Xeon).", "search over packings with the learned potential PET-MAD-S and D3, 6 runs (49 to 73 atoms): 206 to 582 s each on 16 vCPUs (AMD EPYC, Intel Xeon).", "rev-vdW-DF2 relaxation in VASP, with the learned potential PET-MAD-S choosing the steps, 2 runs (40 atoms): 693 to 859 s each on 16 vCPUs (AMD EPYC).", "single points in VASP, in rev-vdW-DF2, optB88-vdW, BEEF-vdW (40 atoms): 728 s on 16 vCPUs (AMD EPYC)."]}